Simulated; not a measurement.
{"property": "how strain changes a point defect's energies", "host": "polar Hf0.5Zr0.5O2 with its cations ordered", "formula": "HfZrO4", "defect": "F on a site of O paired with Ta on a site of Hf", "symbol": "F_O–Ta_Hf", "method": "Plane-wave PAW DFT, in a supercell of 144 sites with one k-point away from Γ, Gaussian smearing of 0.01 eV and no symmetry, at 0 K and without vibrations, dispersion or spin–orbit coupling. Each charge starts from its own lowest site, structure and spin, which a search of many sites, rebonded shapes and random moves had found in r²SCAN and HSE06, without strain and with an older build. HSE06 relaxed the atoms to 0.005 eV/Å without strain, and to 0.01 at each strain of the series. DD-r²SCAN and r²SCAN each moved the atoms again, without strain. Each method has its own lattice and elastic constants, and its cutoff's middle is 510 eV in HSE06, 570 eV in DD-r²SCAN and 570 eV in r²SCAN. DD-r²SCAN is a dielectric-dependent global hybrid on r²SCAN, whose 20.5% of exact exchange is the inverse of r²SCAN's optical permittivity. Each relaxed cell was searched for lower electronic states, with an open shell's net spin held. A strained one starts from the unstrained structure and magnetic order, so another form may come lower under strain. Dipoles come from the stress less the perfect supercell's, averaged over the defect's own symmetry. Charged formation energies have Kumagai and Oba's correction, with r²SCAN's static permittivity and its slope in the strain. Their dipoles take the band edge's own slope, in place of the program's estimated offset.", "known_error": "Against measurements, and as a share of their mean size, HSE06 missed the volumes of 12 dopants in Si, Ge, GaAs and diamond by 20% on average, the pressure shifts of 16 levels in Si, Ge, GaAs and InP by 19%, and the traceless dipoles of 6 defects in Si and diamond by 26%, with every clear sign right. Most of those levels' shifts are largely the band's own. No other host was checked, and so no oxide or nitride.", "definitions": "Strain and stress are positive in tension. The conventional cell's a lies along x and its b in the plane of x and y, and tensors are listed as xx, yy, zz, yz, xz and xy. The elastic dipole is minus the formation energy's slope in the strain, with the atoms' chemical potentials fixed. The relaxation volume is that energy's slope in the pressure, where 1 Å³ is 6.24 meV/GPa. It's the crystal's change of volume at a fixed number of sites. An atom's listed neighbours are only its nearest, and may leave out bonds that are over about a tenth longer. A charged defect's values depend on where its electrons go, and have the Fermi level tied to the valence band's top unless they name the conduction band. Where a strain splits either edge, dipoles and slopes take its mean, while the series takes the highest valence state and the lowest conduction one. Under biaxial strain the crystal is a film on the named plane with a free face, and under uniaxial stress a bar along the named direction with free sides, both by linear elasticity. The values hold only for the printed form and its copies under the host's symmetry. Any form on an unlike site or along an unlike bond wasn't strained, though it can lie close in energy and have slopes of the other sign.", "notes": ["At the charge +2: In the search this pair lay above its separated parts at every Fermi level, so it isn't bound, and would last only while they can't move.", "At the charge +1: In the search this pair lay above its separated parts at every Fermi level, so it isn't bound, and would last only while they can't move.", "By the search it can also take the charge -6, at which it wasn't strained.", "All the methods share a supercell and k-point that needn't have the host's symmetry. Where an unpaired electron has nearly equal orbitals to choose from, that can pick one or turn the dipole."], "host_crystal": {"space_group": "Pc", "a_b_c_Å": {"HSE06": [5.256, 5.046, 5.072], "DD-r²SCAN": [5.242, 5.034, 5.059], "r²SCAN": [5.265, 5.051, 5.078]}, "β_in_HSE06_degrees": 90.2, "volume_per_atom_Å3": {"HSE06": 11.21, "DD-r²SCAN": 11.13, "r²SCAN": 11.25}, "bulk_modulus_GPa": {"HSE06": 215, "DD-r²SCAN": 227, "r²SCAN": 214}, "elastic_constants_in_HSE06_GPa": {"C11": 370, "C12": 141, "C13": 105, "C22": 415, "C23": 132, "C25": 3, "C33": 406, "C35": 3, "C44": 95, "C46": -2, "C55": 88, "C66": 130}, "band_gap_eV": {"HSE06": 5.63, "DD-r²SCAN": 6.36, "r²SCAN": 4.47}, "gap_under_pressure_meV_per_GPa": {"HSE06": 10.9, "DD-r²SCAN": 13.5, "r²SCAN": 13.0}, "dipole_to_add_per_unit_charge_for_the_conduction_band_in_HSE06_eV": [-0.3, 3.6, 4.3, 0.0, 0.6, 0.0]}, "states": [{"charge": 2, "net_spin_μB": 0, "structure_in_HSE06": {"point_group_within_0.1_Å": "1", "in_words": "One Ta has 6 O at 1.90 to 2.16 Å and 1 F at 2.29 Å, and lies on a site of Hf, which in the perfect crystal has 7 neighbours at a mean 2.15 Å. One F has 1 Hf at 2.14 Å, 1 Ta at 2.29 Å, 1 Zr at 2.31 Å and 1 O at 2.42 Å, and lies on a site of O, which in the perfect crystal has 3 neighbours at a mean 2.11 Å.", "nearest_atoms_Å": ["Ta -0.94 0.55 0.35", "F 0.94 -0.55 -0.37", "O -1.62 -1.06 -0.38", "O -2.17 1.45 1.55", "O 0.12 1.66 -0.94", "O -0.34 -0.51 1.97", "O -2.42 1.45 -0.90", "Hf 1.86 -2.35 0.35", "O 0.39 1.79 1.52", "Zr 1.51 0.52 -2.33"]}, "Bader_charges_and_volumes_in_HSE06": "Ta +3.11 e and 8.9 Å³; F -0.82 e and 11.0 Å³; the perfect host's Hf +2.78 e and 9.7 Å³; the perfect host's O -1.38 e and 11.9 Å³; the perfect host's Zr +2.74 e and 9.8 Å³", "elastic_dipole_eV": {"HSE06": [3.4, -5.8, -3.5, -1.8, -1.4, -2.0], "DD-r²SCAN": [2.7, -6.4, -3.9, -1.9, -1.3, -2.1], "r²SCAN": [3.2, -5.4, -3.4, -1.7, -1.2, -2.0]}, "relaxation_volume_Å3": {"HSE06": -1.1, "DD-r²SCAN": -1.6, "r²SCAN": -1.2}, "relaxation_volume_with_the_Fermi_level_at_the_conduction_band_Å3": {"HSE06": 2.4, "DD-r²SCAN": 2.7, "r²SCAN": 3.0}, "slopes_of_the_formation_energy": {"meV_per_%_of_biaxial_strain": {"(0 0 1)": {"HSE06": 4, "DD-r²SCAN": 13, "r²SCAN": 1}}, "meV_per_%_of_strain_under_uniaxial_stress": {"[1 0 0]": {"HSE06": -56, "DD-r²SCAN": -53, "r²SCAN": -54}}}}, {"charge": 1, "net_spin_μB": 1, "structure_in_HSE06": {"point_group_within_0.04_Å": "1", "in_words": "One Ta has 6 O at 2.02 to 2.23 Å and 1 F at 2.13 Å, and lies 0.17 Å from a site of Hf, which in the perfect crystal has 7 neighbours at a mean 2.15 Å. One F has 1 Ta at 2.13 Å, 1 Hf at 2.29 Å, 1 Zr at 2.31 Å and 1 O at 2.50 Å, and lies on a site of O, which in the perfect crystal has 3 neighbours at a mean 2.11 Å. The largest moments, in μB, are 0.72 on Ta.", "nearest_atoms_Å": ["Ta 0.48 -0.87 0.37", "F -0.48 0.87 -0.39", "O 0.89 0.20 2.04", "O 1.45 -2.13 -0.94", "O 2.07 0.25 -0.43", "O -0.98 -1.75 1.60", "O 1.62 -2.16 1.59", "O -1.12 -1.70 -0.93", "Hf -2.34 1.98 0.35", "Zr 0.10 1.99 -2.33", "O -1.21 3.19 -0.97"]}, "Bader_charges_and_volumes_in_HSE06": "Ta +2.70 e and 10.3 Å³; F -0.82 e and 11.0 Å³", "elastic_dipole_eV": {"HSE06": [-0.4, -2.7, -1.1, -2.0, -1.4, -2.5], "DD-r²SCAN": [-0.5, -2.8, -1.2, -2.1, -1.4, -2.5], "r²SCAN": [-0.5, -2.5, -1.2, -2.0, -1.4, -2.3]}, "relaxation_volume_Å3": {"HSE06": -1.0, "DD-r²SCAN": -1.0, "r²SCAN": -1.0}, "relaxation_volume_with_the_Fermi_level_at_the_conduction_band_Å3": {"HSE06": 0.8, "DD-r²SCAN": 1.2, "r²SCAN": 1.1}, "slopes_of_the_formation_energy": {"meV_per_%_of_biaxial_strain": {"(0 0 1)": {"HSE06": 25, "DD-r²SCAN": 26, "r²SCAN": 23}}, "meV_per_%_of_strain_under_uniaxial_stress": {"[1 0 0]": {"HSE06": -5, "DD-r²SCAN": -5, "r²SCAN": -5}}}}, {"charge": -2, "net_spin_μB": 0, "structure_in_HSE06": {"point_group_within_0.1_Å": "1", "in_words": "One F has 1 Zr at 2.15 Å, 1 Hf at 2.19 Å, 1 Zr at 2.35 Å and 3 O at 2.45 to 2.56 Å, and lies 0.31 Å from a site of O, which in the perfect crystal has 4 neighbours at a mean 2.19 Å. One Ta has 5 O at 2.02 to 2.24 Å and 1 O at 2.57 Å, and lies 0.77 Å from a site of Hf, which in the perfect crystal has 7 neighbours at a mean 2.15 Å. One O lies between the sites, with 2 Zr at 2.09 Å, 1 Ta at 2.09 Å, 1 Hf at 2.43 Å and 1 O at 2.50 Å. A site of O, which in the perfect crystal has 3 neighbours at a mean 2.10 Å, is empty, with 1 Ta at 1.42 Å, 1 Zr at 1.96 Å and 1 Zr at 2.12 Å from its middle. The host's other largest moves are Hf by 0.44 Å, O by 0.31 Å and O by 0.30 Å.", "nearest_atoms_Å": ["F 0.67 -1.75 -2.27", "Ta -0.42 0.41 -0.36", "O -0.25 0.49 1.72", "Zr -0.74 2.52 1.62", "O -1.42 1.52 -1.73", "O 1.02 0.78 -1.78", "Zr 1.75 -0.12 1.67", "Zr -0.92 -2.51 -3.49", "Hf 2.17 -2.50 -0.86", "O -1.87 -1.11 0.32", "O 0.71 -1.42 0.27", "Zr 1.79 -0.09 -3.48", "Hf -0.47 -0.10 4.07", "O 0.74 -1.47 -4.71", "O -1.38 1.65 3.63", "O 3.14 -1.13 -2.17", "O -2.47 1.46 0.77", "O 2.63 1.66 1.19", "Hf 1.92 2.29 -0.65"]}, "Bader_charges_and_volumes_in_HSE06": "F -0.82 e and 10.8 Å³; Ta +1.70 e and 14.7 Å³; O -1.35 e and 10.0 Å³", "elastic_dipole_eV": {"HSE06": [-2.9, 8.7, 10.6, 4.1, 7.5, 1.3], "DD-r²SCAN": [-2.5, 8.6, 10.8, 4.2, 7.5, 0.9], "r²SCAN": [-2.7, 8.0, 10.6, 4.0, 7.3, 0.9]}, "relaxation_volume_Å3": {"HSE06": 3.6, "DD-r²SCAN": 3.7, "r²SCAN": 3.7}, "relaxation_volume_with_the_Fermi_level_at_the_conduction_band_Å3": {"HSE06": 0.1, "DD-r²SCAN": -0.6, "r²SCAN": -0.4}, "slopes_of_the_formation_energy": {"meV_per_%_of_biaxial_strain": {"(0 0 1)": {"HSE06": 5, "DD-r²SCAN": 3, "r²SCAN": 10}}, "meV_per_%_of_strain_under_uniaxial_stress": {"[1 0 0]": {"HSE06": 71, "DD-r²SCAN": 68, "r²SCAN": 67}}}}], "levels": [{"transition": "(+2/+1)", "notes": ["These charges' lowest forms are different centres, on unlike sites, along unlike axes or with their parts exchanged. So this level and its shifts hold only if the defect can move from one to the other."], "above_the_valence_band_eV": {"HSE06": 4.44, "DD-r²SCAN": 4.77, "r²SCAN": 3.73}, "growth_of_its_distance_from_the_valence_band_meV_per_GPa": {"HSE06": 1, "DD-r²SCAN": 4, "r²SCAN": 1}, "growth_of_its_distance_from_the_conduction_band_meV_per_GPa": {"HSE06": 10, "DD-r²SCAN": 10, "r²SCAN": 12}}, {"transition": "(+1/-2)", "notes": ["These charges' lowest forms are different centres, on unlike sites, along unlike axes or with their parts exchanged. So this level and its shifts hold only if the defect can move from one to the other."], "above_the_valence_band_eV": {"HSE06": 4.92, "DD-r²SCAN": 5.36, "r²SCAN": 4.08}, "growth_of_its_distance_from_the_valence_band_meV_per_GPa": {"HSE06": 9, "DD-r²SCAN": 10, "r²SCAN": 10}, "growth_of_its_distance_from_the_conduction_band_meV_per_GPa": {"HSE06": 1, "DD-r²SCAN": 4, "r²SCAN": 3}}], "agreement_of_the_methods": "Each of the defect's volumes and slopes has 3 methods. Of the 12 that aren't close to zero, they agree on every sign, and their range is a median 15% of the largest size. They agree on the order of the charges' volumes.", "series_in_HSE06": {"hydrostatic_pressure": {"volume_change_%": [-1.5, 0.0, 1.5], "pressure_GPa": [3.38, 0.0, -3.06], "band_gap_eV": [5.668, 5.627, 5.598], "charge_+2": {"change_in_formation_energy_meV": [-27, 0, 8], "the_same_at_the_conduction_band_meV": [56, 0, -49], "mean_distance_from_Ta_to_its_4_nearest_O_Å": [1.966, 1.966, 1.965], "mean_distance_from_F_to_its_1_nearest_Hf_Å": [2.137, 2.143, 2.148]}, "charge_+1": {"change_in_formation_energy_meV": [-21, 0, 15], "the_same_at_the_conduction_band_meV": [20, 0, -14], "mean_distance_from_Ta_to_its_6_nearest_O_Å": [2.092, 2.103, 2.114], "mean_distance_from_F_to_its_1_nearest_Ta_Å": [2.123, 2.132, 2.14]}, "charge_-2": {"change_in_formation_energy_meV": [72, 0, -64], "mean_distance_from_F_to_its_2_nearest_Zr_Å": [2.233, 2.245, 2.256], "mean_distance_from_Ta_to_its_5_nearest_O_Å": [2.114, 2.124, 2.134]}, "(+2/+1)_between_different_centres_above_the_valence_band_eV": [4.448, 4.442, 4.448], "(+1/-2)_between_different_centres_above_the_valence_band_eV": [4.95, 4.919, 4.892]}, "biaxial_strain_on_(0 0 1)": {"strain_%": [-2.0, -1.0, 0.0, 1.0, 2.0], "stress_GPa": [-10.21, -4.89, 0.0, 4.36, 8.01], "volume_change_per_unit_strain": 1.42, "band_gap_eV": [5.648, 5.638, 5.627, 5.625, 5.643], "rise_of_the_valence_top_beyond_its_mean_slope_meV": [0, -1, 0, -4, -19], "charge_+2": {"change_in_formation_energy_meV": [-22, -8, 0, -13, -65], "the_same_at_the_conduction_band_meV": [21, 14, 0, -17, -32], "mean_distance_from_Ta_to_its_4_nearest_O_Å": [1.971, 1.969, 1.966, 1.96, 1.953], "mean_distance_from_F_to_its_1_nearest_Hf_Å": [2.124, 2.134, 2.143, 2.148, 2.151]}, "charge_+1": {"change_in_formation_energy_meV": [-56, -27, 0, 14, -6], "the_same_at_the_conduction_band_meV": [-35, -16, 0, 12, 10], "mean_distance_from_Ta_to_its_6_nearest_O_Å": [2.083, 2.093, 2.103, 2.111, 2.12], "mean_distance_from_F_to_its_1_nearest_Ta_Å": [2.105, 2.118, 2.132, 2.156, 2.171]}, "charge_-2": {"change_in_formation_energy_meV": [-72, -19, 0, 2, 2], "mean_distance_from_F_to_its_2_nearest_Zr_Å": [2.212, 2.228, 2.245, 2.262, 2.278], "mean_distance_from_Ta_to_its_5_nearest_O_Å": [2.106, 2.115, 2.124, 2.134, 2.146]}, "(+2/+1)_between_different_centres_above_the_valence_band_eV": [4.408, 4.423, 4.442, 4.469, 4.5], "(+1/-2)_between_different_centres_above_the_valence_band_eV": [4.914, 4.922, 4.919, 4.915, 4.921]}, "uniaxial_stress_along_[1 0 0]": {"strain_%": [-1.0, 0.0, 1.0], "stress_GPa": [-3.24, 0.0, 2.98], "volume_change_per_unit_strain": 0.55, "band_gap_eV": [5.607, 5.627, 5.648], "charge_+2": {"change_in_formation_energy_meV": [56, 0, -60], "the_same_at_the_conduction_band_meV": [17, 0, -18], "mean_distance_from_Ta_to_its_4_nearest_O_Å": [1.969, 1.966, 1.961], "mean_distance_from_F_to_its_1_nearest_Hf_Å": [2.148, 2.143, 2.137]}, "charge_+1": {"change_in_formation_energy_meV": [5, 0, -6], "the_same_at_the_conduction_band_meV": [-15, 0, 15], "mean_distance_from_Ta_to_its_6_nearest_O_Å": [2.098, 2.103, 2.108], "mean_distance_from_F_to_its_1_nearest_Ta_Å": [2.134, 2.132, 2.13]}, "charge_-2": {"change_in_formation_energy_meV": [-79, 0, 63], "mean_distance_from_F_to_its_2_nearest_Zr_Å": [2.242, 2.245, 2.248], "mean_distance_from_Ta_to_its_5_nearest_O_Å": [2.125, 2.124, 2.122]}, "(+2/+1)_between_different_centres_above_the_valence_band_eV": [4.39, 4.442, 4.496], "(+1/-2)_between_different_centres_above_the_valence_band_eV": [4.891, 4.919, 4.942]}}, "run_times": ["HSE06 relaxation and search for lower states of the perfect supercell, in the DFT code (144 atoms): 38 s on one H100.", "HSE06 relaxation and search for lower states, in the DFT code, 3 runs (144 atoms): 44 to 72 s each on one H100.", "HSE06 relaxations and searches for lower states under strain of the perfect supercell, in the DFT code, 2 runs (144 atoms): 71 to 140 s each on one H200.", "HSE06 relaxations and searches for lower states under strain of the perfect supercell, in the DFT code (144 atoms): 72 s on one H100.", "HSE06 relaxations and searches for lower states under strain, in the DFT code, 3 runs (144 atoms): 264 to 507 s each on one H100.", "DD-r²SCAN relaxation and search for lower states of the perfect supercell, in the DFT code (144 atoms): 51 s on one H100.", "DD-r²SCAN relaxation and search for lower states, in the DFT code, 3 runs (144 atoms): 51 to 84 s each on one H100.", "r²SCAN relaxation and search for lower states of the perfect supercell, in the DFT code (144 atoms): 185 s on 8 vCPUs (AMD EPYC).", "r²SCAN relaxation and search for lower states, in the DFT code, 3 runs (144 atoms): 422 to 973 s each on 8 vCPUs (AMD EPYC 9755)."]}